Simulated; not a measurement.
{"material": "P6₃/mmc Hf(0001) on I4/mmm Ba₄Sb₂O(001)", "family": "metals on semiconductors and insulators", "design": {"substrate": "Ba4Sb2O", "film": "Hf", "fit": 1}, "method": "One abrupt interface between two stoichiometric slabs in vacuum, at 0 K, with the film strained to the substrate. Indices are on the axes of each space group's standard setting. Each crystal was relaxed beforehand in r²SCAN+rVV10 in VASP. The learned potential PET-MAD ranked its faces and endings, and with D3 chose the arrangement, and but for magnetic metals and some other magnets set the film's thinning and inner displacements and each slab's far face, which DFT holds as they are. r²SCAN+rVV10 in our DFT code (PAW, 480 eV, dipole correction) relaxed up to 6 Å on each side of the interface, and the same atoms of each slab alone, for up to three pairs of endings. The values are those of the pair with the highest work of separation less the cost of its two cuts, which is the potential's less what the bare slabs gain in DFT. Band edges are those of the unstrained bulk crystals in HSE06, plus any spin–orbit shift from r²SCAN in VASP, lined up by the atoms' potentials in each slab's middle, and followed to the interface along any field there.", "check_against_measurements": {"summary": "The barriers were compared with published measurements on 249 pairs, whatever face was measured and with a pair's two barriers related by its measured gap, and were 0.45 eV off for electrons and 0.53 for holes (root mean square), with the largest misses on wide gaps. Their differences between two substrates under one metal beat predicting none, though for electrons only narrowly without the gaps of over 5 eV, but those between two metals on one substrate didn't: they were 0.44 eV off against 0.38, though 70% of those measured at 0.2 eV or more had the right sign. The works were compared with those of 62 pairs, mostly from liquid drops on ceramics or glass and then raised by 28% (the median by which the solid metals' calculated surface energies exceed their liquids' measured surface tensions), and were 0.76 J/m² too high on average, most of all on nitrides, SiC and diamond, and their differences were worse than predicting none (1.04 against 0.54 J/m²). The dipole is unchecked. Where two metals' barriers were calculated to differ by 0.65 eV or more, the measured difference was typically a third of that, so a ranking of metals is the calculation's, and may not hold in real contacts. The 25 electron barriers that were calculated at 0.6 eV or less, with 1.5 eV or more for holes, were 0.5 eV too low on average. About a fifth of the library was added after this comparison: most of its magnets, ordered alloys and semimetals, every crystal of over 24 atoms, and those with Pr, Nd or a noble gas. Eleven electron barriers with those metals, seven of them Cr's, were then 0.77 eV off, or 0.43 without Cr on BN, which was 2.2 eV too low. Three more were stopped unfinished.", "properties": {"electron barrier": {"bar": "missed, with an error in a change of substrate of 0.63 eV, against a bar of 0.40 and 1.31 for predicting no change", "least_change_taken_as_resolved": "0.65 eV"}, "hole barrier": {"bar": "missed, with an error in a change of substrate of 0.80 eV, against a bar of 0.40 and 1.71 for predicting no change", "least_change_taken_as_resolved": "0.8 eV"}}, "failed": {"a barrier's change between two metals on one substrate": "an error of 0.44 eV, against a bar of 0.40 and 0.38 for predicting no change", "work of separation": "an error in a change of 1.04 J/m², against a bar of 0.45 and 0.54 for predicting no change"}}, "known_limit": "Against measurements of liquid metals on crystals with a gap, this method's works of separation did worse than predicting no change. They are those of ideal, clean faces, and can be many times the measured ones, above all on diamond, SiC and nitrides. Our DFT code often warns that a k-mesh, which is shifted off Γ, lacks the crystal's symmetry. For 107 bulk crystals with that warning, the HSE06 gaps were within 0.1 eV of VASP's. Its effect on the slabs is untested.", "warnings": ["Nothing tests how far the two crystals would react in time, or whether this interface could be grown. Other faces, endings or oxygen contents can give very different values."], "caution": "Some of these results are doubtful; see the notes after them.", "substrate": {"formula": "Ba4Sb2O", "space_group": "I4/mmm", "lattice_lengths_A": [5.251, 5.251, 18.231], "face": "(001)", "cells_in_the_ending": 1, "outer_planes_before_relaxing": "Ba, Sb at 0.6 Å", "on_the_relaxed_bare_face": "each element's outermost atom lies at a depth of 0.0 Å for Ba, 0.5 Å for Sb and 2.6 Å for O", "hse06_gap_eV": 0.96, "r2scan_rvv10_gap_without_spin_orbit_coupling_eV": 0.91, "spin_orbit_coupling_included": true, "bare_ionisation_energy_eV": 3.45, "bare_electron_affinity_eV": 2.49}, "film": {"formula": "Hf", "space_group": "P6_3/mmc", "lattice_lengths_A": [3.183, 3.183, 5.022], "face": "(0001)", "cells_in_the_ending": 1, "outer_planes_before_relaxing": "Hf, Hf at 2.5 Å", "note": "The lattice lengths are the unstrained crystal's, and the bare levels the strained film's.", "bare_work_function_eV": 4.73}, "fit": "10 cells of Hf(0001) on 3 of Ba₄Sb₂O(001), with [1-100] along [010], in 82.7 Å² and 113 atoms; the film is strained by −1.0% and −4.7% in the plane and +1.1% along its normal", "values": {"electron_barrier_eV": -0.01, "hole_barrier_eV": 0.96, "work_of_separation_J_per_m2": 1.34, "shortest_distance_across_A": 2.97, "interface_dipole_eV": 2.25}, "standard_errors": {"electron_barrier_eV": 0.2, "hole_barrier_eV": 0.2, "interface_dipole_eV": 0.2}, "definitions": {"electron_barrier_eV": "The substrate's conduction edge less the Fermi level.", "hole_barrier_eV": "The Fermi level less the substrate's valence edge.", "work_of_separation_J_per_m2": "The energy to part the interface into two relaxed slabs, with the film still strained.", "shortest_distance_across_A": "The shortest distance between an atom of the substrate and one of the film.", "interface_dipole_eV": "How far joining raises the film's levels against the substrate's, from where a common vacuum level puts them.", "standard_errors": "Rough allowances for tied endings, a field in a slab, charge in r²SCAN's bands or a semimetal's gap on the k-mesh. They aren't statistical, and leave out the method's own error."}, "search": ["the learned potential PET-MAD, with D3's dispersion, relaxed 32 placings, and has a work of separation of 1.45 J/m² for this one", "Ba₄Sb₂O ends, before relaxing and in one cell of its face, in Ba, Sb at 0.6 Å", "Hf ends, before relaxing and in one cell of its face, in Hf, Hf at 2.5 Å"], "other_endings": [], "bonding": "shortest distance across 2.97 Å (Hf–Sb, the film's atom first); contacts within 1.17 times their covalent radii and 0.7 Å of both atoms' shortest: Hf–Sb 6.0 per nm² at 2.97–3.27 Å, Hf–Ba 6.0 per nm² at 3.02–3.72 Å", "structure": {"cell_A": [[5.251, 0.0, 0.0], [0.0, 15.754, 0.0], [0.0, 0.0, 50.4]], "symbols": "Ba Sb Ba Ba O Sb Ba Ba Sb Ba Ba O Sb Ba Ba Sb Ba Ba O Sb Ba Ba Sb Ba Ba O Sb Ba Ba Sb Ba Ba O Sb Ba Ba Sb Ba Ba O Sb Ba Ba Sb Ba Ba O Sb Ba Ba Sb Ba Ba O Sb Ba Ba Sb Ba Ba O Sb Ba Hf Hf Hf Hf Hf Hf Hf Hf Hf Hf Hf Hf Hf Hf Hf Hf Hf Hf Hf Hf Hf Hf Hf Hf Hf Hf Hf Hf Hf Hf Hf Hf Hf Hf Hf Hf Hf Hf Hf Hf Hf Hf Hf Hf Hf Hf Hf Hf Hf Hf", "substrate_atoms": 63, "positions_from_the_learned_potential_A": [[5.25, 5.25, 6.63], [2.63, 2.63, 7.2], [2.62, 15.75, 9.61], [0.0, 2.63, 9.62], [0.01, 0.0, 9.26], [2.63, 2.63, 12.25], [0.0, 0.0, 12.85], [2.63, 2.63, 15.75], [5.25, 5.25, 16.35], [0.0, 2.63, 18.86], [2.63, 0.0, 18.86], [2.63, 2.63, 18.86], [0.0, 0.0, 21.36], [2.63, 2.63, 21.96], [5.25, 5.25, 24.86], [2.63, 2.63, 25.46], [2.63, 0.01, 28.0], [0.0, 2.66, 28.02], [5.25, 15.75, 28.13], [2.61, 2.89, 30.83], [0.02, 15.74, 30.92], [5.25, 10.51, 6.63], [2.63, 7.88, 7.2], [2.62, 5.25, 9.61], [0.0, 7.88, 9.62], [0.01, 5.25, 9.26], [2.63, 7.88, 12.25], [0.0, 5.25, 12.85], [2.63, 7.88, 15.75], [5.25, 10.5, 16.35], [0.0, 7.88, 18.86], [2.63, 5.25, 18.86], [2.63, 7.88, 18.86], [0.0, 5.25, 21.36], [2.63, 7.88, 21.96], [5.25, 10.5, 24.86], [2.63, 7.88, 25.46], [2.63, 5.23, 27.89], [0.01, 7.88, 27.72], [0.0, 5.23, 27.79], [2.64, 7.88, 30.19], [0.02, 5.64, 30.74], [5.25, 0.0, 6.63], [2.63, 13.13, 7.2], [2.62, 10.5, 9.61], [0.0, 13.13, 9.62], [0.01, 10.5, 9.26], [2.63, 13.13, 12.25], [0.0, 10.5, 12.85], [2.63, 13.13, 15.75], [5.25, 15.75, 16.35], [0.0, 13.13, 18.86], [2.63, 10.5, 18.86], [2.63, 13.13, 18.86], [0.0, 10.5, 21.36], [2.63, 13.13, 21.96], [5.25, 15.75, 24.86], [2.63, 13.13, 25.46], [2.63, 10.53, 27.89], [0.0, 13.1, 28.01], [0.01, 10.52, 27.79], [2.61, 12.85, 30.83], [0.02, 10.11, 30.74], [2.64, 4.71, 43.77], [3.45, 3.14, 41.31], [2.64, 4.72, 38.73], [3.49, 3.15, 36.06], [2.66, 4.73, 33.52], [2.64, 7.86, 43.77], [3.45, 6.29, 41.31], [2.64, 7.87, 38.73], [3.41, 6.31, 36.11], [2.69, 7.87, 33.19], [0.01, 6.29, 43.77], [0.82, 4.71, 41.31], [0.01, 6.3, 38.73], [0.84, 4.68, 36.19], [0.07, 6.28, 33.87], [2.64, 11.02, 43.77], [3.45, 9.44, 41.31], [2.64, 11.02, 38.73], [3.41, 9.42, 36.11], [2.67, 11.0, 33.52], [0.01, 9.44, 43.77], [0.82, 7.86, 41.31], [0.01, 9.45, 38.73], [0.85, 7.86, 36.26], [0.07, 9.45, 33.87], [2.64, 14.17, 43.77], [3.45, 12.59, 41.31], [2.64, 14.17, 38.73], [3.49, 12.58, 36.06], [2.67, 14.22, 33.53], [0.01, 12.59, 43.77], [0.82, 11.01, 41.31], [0.01, 12.6, 38.73], [0.84, 11.05, 36.19], [0.07, 12.62, 33.54], [2.64, 1.56, 43.77], [3.45, 15.74, 41.31], [2.64, 1.57, 38.73], [3.39, 15.74, 36.2], [2.68, 1.51, 33.53], [0.01, 15.74, 43.77], [0.82, 14.17, 41.31], [0.01, 15.75, 38.73], [0.85, 14.11, 36.22], [0.04, 15.75, 33.97], [0.01, 3.14, 43.77], [0.82, 1.56, 41.31], [0.01, 3.14, 38.73], [0.85, 1.62, 36.22], [0.07, 3.11, 33.53]], "relaxed_positions_A": [[5.25, 5.25, 6.63], [2.63, 2.63, 7.2], [2.62, 15.75, 9.61], [0.0, 2.63, 9.62], [0.01, 0.0, 9.26], [2.63, 2.63, 12.25], [0.0, 0.0, 12.85], [2.63, 2.63, 15.75], [5.25, 5.25, 16.35], [0.0, 2.63, 18.86], [2.63, 0.0, 18.86], [2.63, 2.63, 18.86], [0.0, 0.0, 21.36], [2.63, 2.63, 21.96], [5.25, 5.25, 24.86], [2.63, 2.63, 25.46], [2.63, -0.0, 28.01], [0.0, 2.65, 28.01], [5.26, 15.75, 27.88], [2.65, 2.89, 30.84], [0.02, 15.75, 30.94], [5.25, 10.51, 6.63], [2.63, 7.88, 7.2], [2.62, 5.25, 9.61], [0.0, 7.88, 9.62], [0.01, 5.25, 9.26], [2.63, 7.88, 12.25], [0.0, 5.25, 12.85], [2.63, 7.88, 15.75], [5.25, 10.5, 16.35], [0.0, 7.88, 18.86], [2.63, 5.25, 18.86], [2.63, 7.88, 18.86], [0.0, 5.25, 21.36], [2.63, 7.88, 21.96], [5.25, 10.5, 24.86], [2.63, 7.88, 25.46], [2.63, 5.24, 27.9], [0.01, 7.88, 27.72], [0.01, 5.22, 27.64], [2.64, 7.87, 30.21], [0.02, 5.64, 30.77], [5.25, 0.0, 6.63], [2.63, 13.13, 7.2], [2.62, 10.5, 9.61], [0.0, 13.13, 9.62], [0.01, 10.5, 9.26], [2.63, 13.13, 12.25], [0.0, 10.5, 12.85], [2.63, 13.13, 15.75], [5.25, 15.75, 16.35], [0.0, 13.13, 18.86], [2.63, 10.5, 18.86], [2.63, 13.13, 18.86], [0.0, 10.5, 21.36], [2.63, 13.13, 21.96], [5.25, 15.75, 24.86], [2.63, 13.13, 25.46], [2.63, 10.51, 27.9], [0.0, 13.1, 28.01], [0.01, 10.53, 27.64], [2.65, 12.85, 30.84], [0.02, 10.11, 30.77], [2.64, 4.71, 43.74], [3.45, 3.14, 41.28], [2.64, 4.72, 38.7], [3.49, 3.15, 35.99], [2.63, 4.77, 33.52], [2.64, 7.86, 43.74], [3.45, 6.29, 41.28], [2.64, 7.87, 38.7], [3.4, 6.32, 36.06], [2.7, 7.87, 33.18], [0.02, 6.29, 43.74], [0.83, 4.71, 41.28], [0.01, 6.29, 38.7], [0.84, 4.67, 36.14], [0.02, 6.26, 33.84], [2.64, 11.01, 43.74], [3.45, 9.44, 41.28], [2.64, 11.02, 38.7], [3.4, 9.41, 36.06], [2.63, 10.97, 33.52], [0.02, 9.44, 43.74], [0.83, 7.86, 41.28], [0.01, 9.45, 38.7], [0.87, 7.87, 36.15], [0.02, 9.48, 33.84], [2.64, 14.17, 43.74], [3.45, 12.59, 41.28], [2.64, 14.17, 38.7], [3.49, 12.59, 35.99], [2.65, 14.24, 33.55], [0.02, 12.59, 43.74], [0.83, 11.01, 41.28], [0.01, 12.6, 38.7], [0.84, 11.07, 36.14], [0.01, 12.62, 33.51], [2.64, 1.56, 43.74], [3.45, 15.74, 41.28], [2.64, 1.57, 38.7], [3.36, 15.75, 36.16], [2.65, 1.5, 33.55], [0.02, 15.74, 43.74], [0.83, 14.16, 41.28], [0.01, 15.75, 38.7], [0.84, 14.09, 36.15], [0.01, 15.75, 33.95], [0.02, 3.14, 43.74], [0.83, 1.56, 41.28], [0.01, 3.14, 38.7], [0.84, 1.65, 36.15], [0.01, 3.12, 33.51]], "largest_force_eV_per_A": 0.073}, "notes_on_the_results": {"warnings": ["The Fermi level has reached r²SCAN's own conduction band, whose carriers hold it back, so the barriers are less sure. The edges are read just behind the relaxed atoms.", "A negative barrier's size isn't reliable, since the edges were corrected after the charge had settled, and the k-mesh misses the band's extremum. It means that there is little or no barrier, and that the other is about the gap."]}, "run_times": ["structure search with the learned potential PET-MAD and D3 (113 atoms): 78 s on 16 vCPUs (AMD EPYC).", "r²SCAN+rVV10 potentials and edges of a bulk crystal in our DFT code (7 atoms): 7 s on 16 vCPUs (AMD EPYC).", "HSE06 band edges of a bulk crystal in our DFT code (7 atoms): 7 s on 16 vCPUs (AMD EPYC).", "r²SCAN+rVV10 relaxation of a slab in our DFT code, 3 runs (50 to 113 atoms): 167 to 711 s each on 16 vCPUs (AMD EPYC, Intel Xeon).", "r²SCAN+rVV10 single point of a slab in our DFT code, 3 runs (50 to 113 atoms): 57 to 486 s each on 16 vCPUs (AMD EPYC, Intel Xeon)."]}